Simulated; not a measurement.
{"formula": "Bi7O4(PO4)4", "space_group": "P-1", "property": "orbital make-up of the electronic states", "method": {"name": "r²SCAN, with Löwdin's projections of the states", "program": "our DFT code", "known_error": "In our tests on 61 crystals, our DFT code and VASP agreed within 0.05 eV on a centre and 1 point on a share nine times in ten, but another choice of orbitals often changes a share by 10 to 60% of itself, and typically moves a centre by 0.1 eV, or by 0.3 for an early metal's d and 0.7 for a metal's p."}, "notes": ["Our DFT code projects the states on free atoms' orbitals, made orthogonal by Löwdin's method, and our own script averages over energy, so counts and shares are approximate.", "A shell's centre is the mean energy of the middle 80% of its filled states, over all its element's atoms, and its marks are the means around their 10% and 90% points. Its count includes its share of the bonds, so a formally empty shell has one too.", "What a shell has below the lowest energy that is counted, as in the 2s bands of N, O and F, is left out, so its count can be short.", "Energies are from the valence-band top, and states are counted down to −12 eV, or −17 for Bi 6s. A shell may have gaps between its marks, so its centre is a mean and needn't be a level. Weight in a distant band can pull a mark far out, and the centre too.", "The shares of the highest filled and the lowest empty state are means over any states that are degenerate with them. Those within 0.3 eV can differ, since a flatter band nearby can outweigh that state.", "The rest of the states lies in shells that aren't named, such as most elements' outer s, or in no orbital, as between the atoms.", "These states are calculated without spin–orbit coupling, which would split Bi 6p, and could mix or swap the make-up of the band edges.", "The remaining notes are on the crystal's structure and ground state.", "The ground state's band edges weren't searched for again with spin–orbit coupling, so its gap with that may be too wide. The ground state's two gaps alone don't show whether spin–orbit coupling has inverted the bands.", "With spin–orbit coupling a gap in r²SCAN is usually too narrow, unless the bands are inverted, so it needn't be nearer the real one than the gap without.", "r²SCAN can choose the wrong magnetic order, or give one to a crystal that really has none."], "caution": "The crystal's structure or ground state is in some doubt; see the notes after the results.", "structure": {"cell": {"a": 6.948, "b": 7.644, "c": 9.188, "alpha": 106.5, "beta": 95.97, "gamma": 110.35}, "sites": [["Bi", "1a", 0, 0, 0], ["Bi", "2i", 0.1708, 0.6944, 0.66], ["Bi", "2i", 0.3424, 0.1351, 0.5078], ["Bi", "2i", 0.4443, 0.8019, 0.087], ["P", "2i", 0.0525, 0.271, 0.7526], ["P", "2i", 0.3504, 0.3968, 0.2557], ["O", "2i", 0.0663, 0.8109, 0.4208], ["O", "2i", 0.0951, 0.817, 0.1486], ["O", "2i", 0.1369, 0.2504, 0.2711], ["O", "2i", 0.1373, 0.4995, 0.8144], ["O", "2i", 0.2318, 0.1952, 0.7559], ["O", "2i", 0.302, 0.9261, 0.9194], ["O", "2i", 0.3471, 0.321, 0.0809], ["O", "2i", 0.3599, 0.6089, 0.3104], ["O", "2i", 0.463, 0.986, 0.6422], ["O", "2i", 0.4677, 0.6168, 0.6438]], "relaxed_in": "r²SCAN", "starting_structure": "a guess, made by putting other elements into another crystal's structure, and relaxing or resizing it with learned potentials"}, "values": {"filled_shells": {"Bi 6s": {"electrons_per_atom": 1.8, "centre_eV": -10.63, "lower_mark_eV": -12.7, "upper_mark_eV": -3.6}, "Bi 6p": {"electrons_per_atom": 1.3, "centre_eV": -6.12, "lower_mark_eV": -8.9, "upper_mark_eV": -2.5}, "P 3p": {"electrons_per_atom": 1.0, "centre_eV": -7.83, "lower_mark_eV": -8.7, "upper_mark_eV": -5.5}, "O 2p": {"electrons_per_atom": 4.9, "centre_eV": -5.39, "lower_mark_eV": -8.6, "upper_mark_eV": -3.4}}, "shares_within_0.3_eV_of_the_valence_band_top_percent": {"Bi 6p": 61, "O 2p": 25, "Bi 6s": 6, "P 3p": 1, "the rest": 8}, "shares_within_0.3_eV_of_the_conduction_band_bottom_percent": {"Bi 6p": 68, "O 2p": 18, "Bi 6s": 4, "P 3p": 1, "the rest": 9}, "shares_of_the_highest_filled_state_percent": {"Bi 6p": 60, "O 2p": 26, "Bi 6s": 6, "the rest": 8}, "shares_of_the_lowest_empty_state_percent": {"Bi 6p": 69, "O 2p": 16, "Bi 6s": 3, "P 3p": 1, "the rest": 11}}, "ground_state": {"method": "r²SCAN", "program": "our DFT code", "energy_above_hull_meV_per_atom": 20, "magnetic_order": "antiferromagnetic"}, "notes_on_the_results": {"notes": ["The remaining notes are on the crystal's structure and ground state.", "Each spin is spread over several atoms or lies between them. The spin density's absolute value adds up to 1.08 μB per formula unit, and the moments within atomic spheres, without their signs, to 0.38. The state that counts as parallel spins has a net moment of 1.00 μB per formula unit.", "Where a spin is spread over several atoms, as here, the gap in r²SCAN was typically about half of HSE06's in our tests.", "Another opposed order of its spins, which wasn't relaxed, may lie as low, and would have somewhat different moments and bands."]}, "run_times": {"this_property": ["Our DFT code, r²SCAN single point with density of states (62 atoms, 60 k-points, 288-point k-mesh for the density of states, spin-polarised): 33 min on 16 vCPUs (Intel Xeon)."]}}